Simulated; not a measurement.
{"formula": "Fr3K(SeO3)2", "space_group": "P-3m1", "property": "effective masses", "method": {"name": "r²SCAN without spin–orbit coupling or phonons, as the bare bands' conductivity masses, averaged over each edge's carriers at 300 K", "program": "The DFT code and BoltzTraP2 26.3.1"}, "notes": ["A carrier's mass is the harmonic mean over directions.", "The distance to the next band is the least at one k-point, among the states within 0.1 eV of the edge.", "Coordinates of k are in the reciprocal axes of the conventional cell.", "The remaining notes are on the crystal's structure and ground state.", "Nearly all the compounds of Fr from which the hull is built are copies of like elements' compounds, so a missing competing phase is likelier than usual.", "The gap in r²SCAN is typically 20 to 30% too narrow, by our tests."], "caution": "Some of these results are doubtful; see the notes after them.", "values": {"electron_mass_mₑ": 3.1, "electron_masses_by_direction_mₑ": {"in the ab plane": 3.2, "along c": 2.8}, "electron_density_of_states_mass_mₑ": 9.5, "effective_density_of_conduction_states_at_300_K_per_cm3": 7.4e+20, "conduction_bottom_at": "K", "distance_to_the_next_conduction_band_eV": 0.0, "hole_mass_mₑ": 5.5, "hole_masses_by_direction_mₑ": {"in the ab plane": 26, "along c": 2.1}, "hole_density_of_states_mass_mₑ": 16, "effective_density_of_valence_states_at_300_K_per_cm3": 1.6e+21, "valence_top_at": "L", "distance_to_the_next_valence_band_eV": 0.0}, "structure": {"cell": {"a": 6.51, "c": 7.985}, "sites": [["Fr", "1a", 0, 0, 0], ["Fr", "2d", "1/3", "2/3", 0.3396], ["K", "1b", 0, 0, 0.5], ["Se", "2d", "1/3", "2/3", 0.7981], ["O", "6i", 0.1964, 0.8036, 0.7095]], "relaxed_in": "r²SCAN", "starting_structure": "a guess, made by putting other elements into another crystal's structure, with its cell estimated from like compounds, by learned potentials and a fit to DFT's volumes"}, "ground_state": {"method": "r²SCAN", "program": "dft", "energy_above_hull_meV_per_atom": 0, "magnetic_order": "none"}, "notes_on_the_results": {"notes": ["HSE06 puts the conduction bottom near k = (0, 0.36, 0.26), so the electrons' masses may differ from these."], "on_the_method": {"known_error": "We have no test on bands as narrow as its electrons' and holes', whose masses depend strongly on the functional, and whose real carriers often hop as small polarons."}}, "run_times": {"this_property": ["r²SCAN single point with band energies (12 atoms, 36 k-points, bands at 31 k-points): 33 s on 4 vCPUs (Intel Xeon).", "r²SCAN single point with band energies, 4 runs (12 atoms, 36 k-points): from 17 s (bands at 238 k-points) to 34 s (bands at 211 k-points) on 16 vCPUs, summing to 92 s.", "BoltzTraP2, band interpolation and Boltzmann transport (12 atoms, 6 bands, 440 irreducible k-points): 5 s on 4 vCPUs (AMD EPYC).", "Together these used 27 vCPU-minutes."]}}